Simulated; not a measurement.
{"formula": "HfMn4In", "space_group": "F-43m", "property": "magnetic ground state among collinear orders", "method": {"name": "r²SCAN", "program": "dft", "known_error": "On metals of V to Ni other than oxides and halides in our tests, it told rightly whether a magnet has a net moment or is an antiferromagnet in 82 of 96, made strong magnets' net moments 14% too large on average, and gave moments to 13 of 22 that have no magnetic order. Its competing phases and elements may have used any of our builds. Put on one zero, their energies agreed within 0.13 meV per atom in nine of ten, but about one magnetic run in fifty ended in another state."}, "notes": ["The moments are spins alone, and a site's is that within a sphere whose radius is about 0.4 of its atom's shortest bond.", "The values with spin–orbit coupling rest on a further run, with no atom moved and the spins started along c. All the others leave it out.", "Plain r²SCAN's moments in the antiferromagnetic metals that we tested were about right where the measured ones are large, but 1 to 2 μB too high where those are about 2 μB or less. Plain r²SCAN also gives moments, small or large, to many metals that have no magnetic order.", "r²SCAN's large moments on Mn made several metals' volumes over 5% too large in our tests."], "caution": "Some of these results are doubtful; see the notes after them.", "structure": {"cell": {"a": 7.279}, "sites": [["Hf", "4a", 0, 0, 0], ["Mn", "16e", 0.6245, 0.6245, 0.6245], ["In", "4c", 0.25, 0.25, 0.25]], "relaxed_in": "r²SCAN", "starting_structure": "a guess, made by putting other elements into a known structure and scaling its cell"}, "values": {"magnetic_order": "antiferromagnetic", "kind_of_order_is_decided_in_this_method": true, "net_moment_μB_per_formula_unit": 0.0, "site_moments_μB": {"Mn": [3.27, -3.27], "In": [0.04, -0.04]}, "with_spin_orbit": {"sizes_of_spin_moments_μB": {"Mn": 3.26}}, "without_it_on_the_same_k_points": {"sizes_of_spin_moments_μB": {"Mn": 3.26}}, "list_of_orders": [{"order": "the ground state's order (spins opposed in none of the Mn–Mn pairs at 2.59 Å and 2/3 at 2.66 Å)", "energy_meV_per_magnetic_atom": -88}, {"order": "spins opposed in none of the Mn–Mn pairs at 2.59 Å and half at 2.66 Å", "energy_meV_per_magnetic_atom": -40}, {"order": "parallel spins on Mn with Hf opposed", "energy_meV_per_magnetic_atom": 0}, {"order": "spins opposed in 2/3 of the Mn–Mn pairs at 2.59 Å and 2/3 at 2.66 Å", "energy_meV_per_magnetic_atom": 8.4}]}, "ground_state": {"method": "r²SCAN", "program": "dft", "energy_above_hull_meV_per_atom": 29}, "notes_on_the_results": {"notes": ["By their coarse meshes of k-points, the list's energies can be several meV off.", "Spins are opposed in 2/3 of the Mn–Mn pairs at 2.56 Å and in none at 2.58 Å. The spins form (100) layers 1.8 Å apart, two up and two down.", "This is the lowest state found from nine collinear starts. The list's distances and energies, per Mn, are from rougher runs with fewer k-points, on the structure relaxed from parallel spins. With the two compared states relaxed and with the full k-points, this state lies 113 meV per Mn below the state whose large Mn spins are parallel. The list leaves out further states, from +15.8 up.", "In its magnetic order, a distortion strains the crystal by up to 0.6% and shifts atoms by up to 0.03 Å, which is averaged out in the structure that is given."]}}